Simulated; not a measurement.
{"formula": "Sr2PdHfO6", "space_group": "P2_1/c", "property": "elastic stiffness", "method": {"name": "r²SCAN, from the stresses under strains of about 1% with the atoms relaxed, at 0 K", "program": "dft", "known_error": "In our tests of r²SCAN on semiconductors and insulators without moments, the bulk modulus was typically 6% from the measured one (167 crystals), and the shear modulus 4%, mostly too high (57)."}, "notes": ["The constants are the independent ones, in Voigt's notation, with x along a and y in the plane of a and b.", "The first three moduli are a polycrystal's, as Hill's means of Reuss's and Voigt's bounds, and they give the sound speeds and the Debye temperature. The hydrostatic bulk modulus is a single crystal's, in the limit of zero pressure. The minimum conductivity is Cahill's estimate of what vibrations alone would carry in the same solid fully disordered, at high temperature, and isn't the crystal's.", "An elastically stable crystal can still have unstable vibrations.", "The values leave out spin–orbit coupling.", "The remaining notes are on the crystal's structure and ground state.", "In our tests on compounds of Rh, Ir, Pd, Pt or Au with oxygen or a halogen, the gap in r²SCAN was typically 30 to 50% narrower than HSE06's, which may itself be too wide."], "values": {"bulk_modulus_GPa": 173, "shear_modulus_GPa": 85.9, "young_modulus_GPa": 221, "poisson_ratio": 0.29, "elastically_stable": true, "elastic_constants_GPa": {"C11": 282, "C12": 140, "C13": 113, "C22": 284, "C23": 82.5, "C33": 325, "C44": 75.0, "C55": 77.0, "C66": 101, "C15": -5.5, "C25": -3.4, "C35": 8.7, "C46": -3.6}, "density_g_per_cm3": 7.2, "hydrostatic_bulk_modulus_GPa": 173, "bulk_modulus_bounds_GPa": [173, 173], "shear_modulus_bounds_GPa": [84.1, 87.7], "universal_anisotropy_index": 0.22, "bulk_over_shear_modulus": 2.02, "young_moduli_along_x_y_z_GPa": [195, 211, 275], "linear_compressibilities_along_x_y_z_per_TPa": [1.72, 2.11, 1.94], "longitudinal_sound_speed_km_per_s": 6.32, "transverse_sound_speed_km_per_s": 3.45, "mean_sound_speed_km_per_s": 3.85, "debye_temperature_K": 490, "minimum_lattice_thermal_conductivity_W_per_m_K": 1.3}, "structure": {"cell": {"a": 5.676, "b": 5.649, "c": 9.799, "beta": 125.29}, "sites": [["Sr", "4e", 0.2455, 0.0182, 0.749], ["Pd", "2a", 0, 0, 0], ["Hf", "2d", 0.5, 0, 0.5], ["O", "4e", 0.1927, 0.2285, 0.4714], ["O", "4e", 0.2412, 0.7218, 0.4706], ["O", "4e", 0.3019, 0.0061, 0.2463]], "relaxed_in": "r²SCAN", "starting_structure": "a guess, made by putting other elements into another crystal's structure, and relaxing or resizing it with learned potentials"}, "ground_state": {"method": "r²SCAN", "program": "dft", "energy_above_hull_meV_per_atom": 0, "magnetic_order": "none"}, "run_times": {"this_property": ["r²SCAN relaxation in a fixed cell for the elastic constants, 9 runs (20 atoms, 72 k-points): from 13 s (2 steps) to 29 s (5 steps) on 16 vCPUs, summing to 3.0 min."]}}